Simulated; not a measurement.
{"material": "P4/nmm BiOI(001) on F-43m YNiSb(100)", "family": "junctions of semiconductors and insulators", "design": {"substrate": "YNiSb", "film": "BiOI", "fit": 1}, "method": "One abrupt interface between two stoichiometric slabs in vacuum, at 0 K, with the film strained to the substrate. Indices are on the axes of each space group's standard setting. Each crystal was relaxed beforehand in r²SCAN+rVV10 in VASP. The learned potential PET-MAD ranked its faces and endings, and with D3 chose the arrangement, and but for magnetic metals and some other magnets set the film's thinning and inner displacements and each slab's far face, which DFT holds as they are. r²SCAN+rVV10 in our DFT code (PAW, 480 eV, dipole correction) relaxed up to 6 Å on each side of the interface, and the same atoms of each slab alone, for up to three pairs of endings. The values are those of the pair with the highest work of separation less the cost of its two cuts, which is the potential's less what the bare slabs gain in DFT. Band edges are those of the unstrained bulk crystals in HSE06, plus any spin–orbit shift, lined up by the atoms' potentials in each slab's middle, and followed to the interface along any field there. The spin–orbit shifts of BiOI are HSE06's own, on that build. They're how far the whole zone's edges move, against the mean potential, when the coupling is turned on. The spin–orbit shifts of YNiSb are from r²SCAN in VASP.", "check_against_measurements": {"summary": "The valence offsets were compared with published measurements on 103 pairs, whatever face was measured, and the conduction offsets on 40, many of them derived from measured gaps. They were 0.91 and 0.93 eV off (root mean square). Half of the valence offsets were within 0.38 eV, but 19 missed by over 1 eV, and the worst by 3.9 eV. Sorted afterwards, those with a face that is said to be made neutral by a partly filled plane, or with a warning of a field, did no better than predicting no change, and those with a gap of over 6 eV were about 1.2 eV off. The work and the dipole are unchecked. About a fifth of the library was added after this comparison: most of its magnets, ordered alloys and semimetals, every crystal of over 24 atoms, and those with Pr, Nd or a noble gas.", "properties": {"valence offset": {"bar": "missed, with a mean error in a change of 0.92 eV, against a bar of 0.35 and 1.76 for predicting no change", "least_change_taken_as_resolved": "0.95 eV"}, "conduction offset": {"bar": "missed, with a mean error in a change of 0.70 eV, against a bar of 0.35 and 1.42 for predicting no change", "least_change_taken_as_resolved": "0.95 eV"}}}, "known_limit": "Our DFT code often warns that a k-mesh, which is shifted off Γ, lacks the crystal's symmetry. For 107 bulk crystals with that warning, the HSE06 gaps were within 0.1 eV of VASP's. Its effect on the slabs is untested.", "warnings": ["Nothing tests how far the two crystals would react in time, or whether this interface could be grown. Other faces, endings or oxygen contents can give very different values."], "caution": "Some of these results are doubtful; see the notes after them.", "substrate": {"formula": "YNiSb", "space_group": "F-43m", "lattice_lengths_A": [6.312, 6.312, 6.312], "face": "(100)", "cells_in_the_ending": 2, "outer_planes_before_relaxing": "Ni, Y₂Sb₂ at 1.6 Å", "on_the_relaxed_bare_face": "each element's outermost atom lies at a depth of 0.0 Å for Ni, 1.1 Å for Sb and 1.1 Å for Y", "hse06_gap_eV": 0.4, "r2scan_rvv10_gap_without_spin_orbit_coupling_eV": 0.4, "spin_orbit_coupling_included": true, "bare_ionisation_energy_eV": 3.82, "bare_electron_affinity_eV": 3.42}, "film": {"formula": "BiOI", "space_group": "P4/nmm", "lattice_lengths_A": [3.995, 3.995, 9.234], "face": "(001)", "cells_in_the_ending": 1, "outer_planes_before_relaxing": "I, Bi at 1.8 Å", "on_the_relaxed_bare_face": "each element's outermost atom lies at a depth of 0.0 Å for I, 1.9 Å for Bi and 3.1 Å for O", "note": "The lattice lengths are the unstrained crystal's, and the bare levels the strained film's.", "hse06_gap_eV": 1.89, "r2scan_rvv10_gap_without_spin_orbit_coupling_eV": 1.91, "spin_orbit_coupling_included": true, "bare_ionisation_energy_eV": 6.88, "bare_electron_affinity_eV": 4.99}, "fit": "5 cells of BiOI(001) on 4 of YNiSb(100), with [2-10] along [01-1], in 79.7 Å² and 144 atoms; the film is strained by −0.1% and −0.1% in the plane and +0.6% along its normal", "values": {"valence_offset_eV": null, "conduction_offset_eV": null, "work_of_separation_J_per_m2": 0.67, "shortest_distance_across_A": 2.66, "interface_dipole_eV": null, "alignment": null}, "standard_errors": {"valence_offset_eV": null, "conduction_offset_eV": null, "interface_dipole_eV": null}, "definitions": {"valence_offset_eV": "The film's valence edge less the substrate's.", "conduction_offset_eV": "The film's conduction edge less the substrate's.", "work_of_separation_J_per_m2": "The energy to part the interface into two relaxed slabs, with the film still strained.", "shortest_distance_across_A": "The shortest distance between an atom of the substrate and one of the film.", "interface_dipole_eV": "How far joining raises the film's levels against the substrate's, from where a common vacuum level puts them.", "standard_errors": "Rough allowances for tied endings, a field in a slab, charge in r²SCAN's bands or a semimetal's gap on the k-mesh. They aren't statistical, and leave out the method's own error."}, "search": ["the learned potential PET-MAD, with D3's dispersion, relaxed 32 placings, and has a work of separation of 0.89 J/m² for this one", "YNiSb(100) is made neutral by a partly filled outer plane, and ends, before relaxing and in 2 cells of its face, in Ni, Y₂Sb₂ at 1.6 Å", "BiOI ends, before relaxing and in one cell of its face, in I, Bi at 1.8 Å"], "other_endings": [], "bonding": "shortest distance across 2.66 Å (I–Ni, the film's atom first); contacts within 1.17 times their covalent radii and 0.7 Å of both atoms' shortest: I–Ni 5.0 per nm² at 2.66–2.70 Å, I–Y 2.5 per nm² at 3.28–3.29 Å", "structure": {"cell_A": [[0.0, 8.927, 0.0], [-8.927, 0.0, 0.0], [0.0, 0.0, 53.76]], "symbols": "Ni Y Sb Y Sb Ni Ni Y Sb Y Sb Ni Ni Y Sb Y Sb Ni Ni Y Sb Y Sb Ni Ni Y Sb Y Sb Ni Ni Y Sb Y Sb Ni Ni Y Sb Y Sb Ni Ni Y Sb Y Sb Ni Ni Y Sb Y Sb Ni Ni Y Sb Y Sb Ni Ni Y Sb Y Sb Ni Ni Y Sb Y Sb Ni Ni Y Sb Y Sb Ni Ni Y Sb Y Sb Ni I Bi O O Bi I I Bi O O Bi I I Bi O O Bi I I Bi O O Bi I I Bi O O Bi I I Bi O O Bi I I Bi O O Bi I I Bi O O Bi I I Bi O O Bi I I Bi O O Bi I", "substrate_atoms": 84, "positions_from_the_learned_potential_A": [[-2.23, 4.47, 7.4], [-0.09, 0.0, 8.58], [-2.23, 2.24, 8.54], [-8.84, 4.47, 8.58], [-6.7, 2.22, 8.53], [-8.93, 6.7, 10.15], [-0.0, 2.23, 10.15], [-2.23, 6.69, 11.71], [-8.92, 4.46, 11.72], [-2.23, 2.24, 11.71], [-0.01, 0.0, 11.72], [-2.23, 4.46, 13.28], [-6.69, 4.46, 13.28], [-0.0, 0.0, 14.86], [-2.23, 2.23, 14.86], [0.0, 4.46, 14.86], [-2.23, 6.69, 14.86], [-0.0, 6.69, 16.44], [-0.0, 2.23, 16.44], [-6.69, 2.23, 18.02], [0.0, 4.46, 18.02], [-2.23, 2.23, 18.02], [0.0, 0.0, 18.02], [-2.23, 4.46, 19.59], [-6.69, 4.46, 19.59], [-0.0, 0.0, 21.17], [-2.23, 2.23, 21.17], [0.0, 4.46, 21.17], [-2.23, 6.69, 21.17], [0.0, 6.69, 22.75], [0.0, 2.23, 22.75], [-6.71, 2.24, 24.3], [-0.0, 4.48, 24.34], [-6.68, 6.7, 24.29], [-0.0, 8.91, 24.34], [-2.24, 4.45, 25.89], [-6.69, 4.47, 25.9], [-8.93, 8.79, 27.54], [-2.14, 2.21, 27.42], [-0.0, 4.6, 27.54], [-6.79, 2.25, 27.42], [-0.0, 2.23, 28.9], [-6.69, 0.0, 7.4], [-4.55, 4.47, 8.58], [-6.7, 6.71, 8.54], [-4.38, 0.0, 8.58], [-2.23, 6.69, 8.53], [-4.46, 2.23, 10.15], [-4.46, 6.7, 10.15], [-6.69, 2.22, 11.71], [-4.46, 8.93, 11.72], [-6.7, 6.7, 11.71], [-4.47, 4.46, 11.72], [-6.69, 0.0, 13.28], [-2.23, 0.0, 13.28], [-4.46, 4.46, 14.86], [-6.69, 6.69, 14.86], [-4.46, 0.0, 14.86], [-6.69, 2.23, 14.86], [-4.46, 2.23, 16.44], [-4.46, 6.69, 16.44], [-2.23, 6.69, 18.02], [-4.46, 0.0, 18.02], [-6.69, 6.69, 18.02], [-4.46, 4.46, 18.02], [-6.69, 0.0, 19.59], [-2.23, 0.0, 19.59], [-4.46, 4.46, 21.17], [-6.69, 6.69, 21.17], [-4.46, 0.0, 21.17], [-6.69, 2.23, 21.17], [-4.46, 2.23, 22.75], [-4.46, 6.69, 22.75], [-2.25, 6.69, 24.29], [-4.47, 0.02, 24.34], [-2.22, 2.22, 24.3], [-4.46, 4.44, 24.34], [-6.68, 0.01, 25.89], [-2.24, 8.91, 25.9], [-4.47, 4.3, 27.56], [-6.6, 6.73, 27.39], [-4.46, 0.16, 27.56], [-2.33, 6.66, 27.39], [-4.47, 6.69, 28.98], [-3.57, 4.88, 46.36], [-2.68, 7.56, 44.5], [-4.46, 6.67, 43.28], [-1.78, 5.78, 43.28], [-3.57, 4.89, 42.06], [-2.67, 7.56, 40.22], [-3.57, 4.88, 37.06], [-2.67, 7.56, 35.22], [-4.46, 6.67, 33.96], [-1.77, 5.78, 33.95], [-3.58, 4.88, 32.8], [-2.8, 7.61, 30.86], [-8.92, 6.67, 46.36], [-8.03, 0.42, 44.5], [-0.89, 8.45, 43.28], [-7.14, 7.56, 43.28], [-8.93, 6.67, 42.06], [-8.03, 0.42, 40.22], [-8.92, 6.67, 37.06], [-8.03, 0.42, 35.22], [-0.89, 8.46, 33.94], [-7.15, 7.56, 33.95], [-8.92, 6.67, 32.81], [-8.13, 0.38, 30.67], [-1.78, 1.31, 46.36], [-0.89, 3.99, 44.5], [-2.68, 3.1, 43.28], [-8.92, 2.21, 43.28], [-1.79, 1.32, 42.06], [-0.89, 3.99, 40.22], [-1.78, 1.31, 37.06], [-0.89, 3.99, 35.22], [-2.67, 3.1, 33.96], [-8.92, 2.21, 33.94], [-1.8, 1.32, 32.79], [-0.78, 4.04, 30.68], [-7.14, 3.1, 46.36], [-6.25, 5.78, 44.5], [-8.03, 4.88, 43.28], [-5.35, 3.99, 43.28], [-7.14, 3.1, 42.06], [-6.24, 5.78, 40.22], [-7.14, 3.1, 37.06], [-6.24, 5.78, 35.22], [-8.02, 4.88, 33.94], [-5.35, 3.99, 33.95], [-7.12, 3.1, 32.79], [-6.11, 5.72, 30.84], [-5.35, 8.45, 46.36], [-4.46, 2.21, 44.5], [-6.25, 1.31, 43.28], [-3.57, 0.42, 43.28], [-5.36, 8.46, 42.06], [-4.46, 2.21, 40.22], [-5.35, 8.45, 37.06], [-4.46, 2.21, 35.22], [-6.25, 1.31, 33.95], [-3.57, 0.42, 33.96], [-5.34, 8.46, 32.8], [-4.46, 2.19, 30.83]], "relaxed_positions_A": [[-2.23, 4.47, 7.4], [-0.09, 0.0, 8.58], [-2.23, 2.24, 8.54], [-8.84, 4.47, 8.58], [-6.7, 2.22, 8.53], [-8.93, 6.7, 10.15], [-0.0, 2.23, 10.15], [-2.23, 6.69, 11.71], [-8.92, 4.46, 11.72], [-2.23, 2.24, 11.71], [-0.01, 0.0, 11.72], [-2.23, 4.46, 13.28], [-6.69, 4.46, 13.28], [0.0, 0.0, 14.86], [-2.23, 2.23, 14.86], [0.0, 4.46, 14.86], [-2.23, 6.69, 14.86], [0.0, 6.69, 16.44], [0.0, 2.23, 16.44], [-6.69, 2.23, 18.02], [0.0, 4.46, 18.02], [-2.23, 2.23, 18.02], [0.0, 0.0, 18.02], [-2.23, 4.46, 19.59], [-6.69, 4.46, 19.59], [0.0, 0.0, 21.17], [-2.23, 2.23, 21.17], [0.0, 4.46, 21.17], [-2.23, 6.69, 21.17], [0.0, 6.69, 22.75], [0.0, 2.23, 22.75], [-6.71, 2.24, 24.32], [0.0, 4.48, 24.34], [-6.68, 6.7, 24.3], [-0.0, 8.91, 24.34], [-2.24, 4.45, 25.9], [-6.69, 4.48, 25.91], [-8.93, 8.79, 27.53], [-2.14, 2.2, 27.45], [0.0, 4.59, 27.53], [-6.78, 2.25, 27.45], [0.0, 2.23, 28.9], [-6.69, 0.0, 7.4], [-4.55, 4.47, 8.58], [-6.7, 6.71, 8.54], [-4.38, 0.0, 8.58], [-2.23, 6.69, 8.53], [-4.46, 2.23, 10.15], [-4.46, 6.7, 10.15], [-6.69, 2.22, 11.71], [-4.46, 8.93, 11.72], [-6.7, 6.7, 11.71], [-4.47, 4.46, 11.72], [-6.69, 0.0, 13.28], [-2.23, 0.0, 13.28], [-4.46, 4.46, 14.86], [-6.69, 6.69, 14.86], [-4.46, 0.0, 14.86], [-6.69, 2.23, 14.86], [-4.46, 2.23, 16.44], [-4.46, 6.69, 16.44], [-2.23, 6.69, 18.02], [-4.46, 0.0, 18.02], [-6.69, 6.69, 18.02], [-4.46, 4.46, 18.02], [-6.69, 0.0, 19.59], [-2.23, 0.0, 19.59], [-4.46, 4.46, 21.17], [-6.69, 6.69, 21.17], [-4.46, 0.0, 21.17], [-6.69, 2.23, 21.17], [-4.46, 2.23, 22.75], [-4.46, 6.69, 22.75], [-2.25, 6.69, 24.3], [-4.46, 0.02, 24.35], [-2.22, 2.22, 24.32], [-4.46, 4.45, 24.35], [-6.68, 0.01, 25.9], [-2.24, 8.91, 25.91], [-4.47, 4.31, 27.55], [-6.61, 6.73, 27.42], [-4.46, 0.15, 27.56], [-2.32, 6.65, 27.41], [-4.46, 6.69, 28.93], [-3.57, 4.89, 46.33], [-2.68, 7.57, 44.47], [-4.46, 6.67, 43.25], [-1.78, 5.78, 43.25], [-3.57, 4.89, 42.03], [-2.67, 7.56, 40.18], [-3.57, 4.88, 37.03], [-2.67, 7.57, 35.18], [-4.46, 6.67, 33.95], [-1.77, 5.79, 33.94], [-3.58, 4.88, 32.76], [-2.81, 7.64, 30.84], [-8.92, 6.67, 46.33], [-8.03, 0.42, 44.47], [-0.89, 8.46, 43.25], [-7.14, 7.56, 43.25], [-8.93, 6.67, 42.03], [-8.03, 0.42, 40.18], [-8.92, 6.67, 37.03], [-8.03, 0.43, 35.18], [-0.89, 8.46, 33.93], [-7.15, 7.55, 33.94], [-8.92, 6.67, 32.75], [-8.14, 0.39, 30.67], [-1.78, 1.32, 46.33], [-0.89, 4.0, 44.47], [-2.68, 3.1, 43.25], [-8.93, 2.21, 43.25], [-1.79, 1.32, 42.03], [-0.89, 3.99, 40.18], [-1.78, 1.31, 37.03], [-0.89, 4.0, 35.18], [-2.67, 3.12, 33.95], [-8.92, 2.21, 33.94], [-1.8, 1.3, 32.74], [-0.79, 4.04, 30.68], [-7.14, 3.1, 46.33], [-6.25, 5.78, 44.47], [-8.03, 4.88, 43.25], [-5.35, 3.99, 43.25], [-7.14, 3.1, 42.03], [-6.24, 5.78, 40.18], [-7.14, 3.1, 37.03], [-6.24, 5.78, 35.18], [-8.02, 4.88, 33.93], [-5.35, 3.98, 33.94], [-7.12, 3.12, 32.74], [-6.11, 5.7, 30.83], [-5.35, 8.46, 46.33], [-4.46, 2.21, 44.47], [-6.25, 1.31, 43.25], [-3.57, 0.42, 43.25], [-5.36, 8.46, 42.03], [-4.46, 2.21, 40.18], [-5.35, 8.45, 37.03], [-4.46, 2.21, 35.18], [-6.25, 1.3, 33.95], [-3.57, 0.43, 33.95], [-5.34, 8.47, 32.76], [-4.46, 2.2, 30.83]], "largest_force_eV_per_A": 0.022}, "notes_on_the_results": {"warnings": ["YNiSb's bare levels, and so the dipole, are those of its partly filled plane, and may be far from a real surface's. So may the line-up, where the crystals hardly bond.", "The slab of BiOI carries a field. The values are less sure for that.", "The comparison with measurements had no search of the whole zone, and took every spin–orbit shift from r²SCAN, so it doesn't test how the edges of BiOI are found here."], "why_null": "Values of valence_offset_eV, conduction_offset_eV, interface_dipole_eV and alignment that aren't known to be sound are left out."}, "run_times": ["structure search with the learned potential PET-MAD and D3 (144 atoms): 248 s on 16 vCPUs (AMD EPYC).", "r²SCAN+rVV10 potentials and edges of a bulk crystal in our DFT code, 2 runs (3 to 6 atoms): 7 s each on 16 vCPUs (AMD EPYC, Intel Xeon).", "HSE06 band edges of a bulk crystal in our DFT code, 2 runs (3 to 6 atoms): 7 to 9 s each on 16 vCPUs (AMD EPYC, Intel Xeon).", "r²SCAN+rVV10 relaxation of a slab in our DFT code, 3 runs (60 to 144 atoms): 103 to 2,163 s each on 16 vCPUs (Intel Xeon).", "r²SCAN+rVV10 single point of a slab in our DFT code (144 atoms): 410 s on 60 vCPUs (Intel Xeon).", "r²SCAN+rVV10 single point of a slab in our DFT code, 2 runs (60 to 84 atoms): 54 to 178 s each on 16 vCPUs (AMD EPYC, Intel Xeon).", "HSE06 band edges of YNiSb, at listed points and over the zone, in our DFT code (3 atoms): 9 s on 16 vCPUs (AMD EPYC).", "HSE06 band edges of BiOI, at listed points and over the zone, in our DFT code (6 atoms): 17 s on 16 vCPUs (Intel Xeon).", "HSE06 band edges of BiOI over the zone, without and with spin–orbit coupling, each started from r²SCAN, in our DFT code (6 atoms): 41 s on 16 vCPUs (Intel Xeon)."]}